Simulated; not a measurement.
{"property": "local vibrational modes of a defect", "host": "wurtzite AlN", "formula": "AlN", "defect": "B on a site of Al paired with Si on a site of Al", "symbol": "B_Al–Si_Al", "charge": "-1", "space_group_of_the_host": "P6_3mc", "series": ["Local modes of Si on a site of Al paired with another defect, in wurtzite AlN", "Local modes of B_Al–Si_Al in wurtzite AlN, by charge", "Local modes of B_Al–Si_Al(-1) across hosts"], "method": "Every value is calculated by DFT, and not measured, in the plane-wave PAW program VASP 6.6.1, and is in the meta-GGA r²SCAN unless it's under another method's name. The cell has 72 sites, on the lattice of r²SCAN in our DFT code, with one mean-value k-point, a cutoff of 500 eV and the PAW files Al, B_GW, N_GW_new and Si. Its charge has a uniform background, and its forces no correction for that. Each run began with a rough one in PBEsol, from neutral atoms, whose mismatch in charge can set off a BRMIX warning there. The form and spin that it starts from were the lowest at this charge in HSE06, in a search of many sites, shapes and spins in our DFT code, on an earlier build, in which this charge is stable for some Fermi levels. That leaves out states whose carrier spreads into the host's bands. Such a search misses a lower form in about 4% of cases. r²SCAN relaxed that start, and moved each light atom (Si#2 and B#1) by ±0.02 Å along three axes. The other force constants began as the perfect supercell's in r²SCAN, with guessed springs for new bonds. Those that a local mode needs were then calculated, by further moves along it, until at least 95% of it lay along calculated moves. That analysis is by our own code. To compare methods, the screened hybrid HSE06 and the GGAs PBEsol and RPBE were each set to relax the defect in that cell, and to move it there along the highest of those modes, up to three (only the highest of a degenerate set), allowing for a small change in their shape. All keep that one lattice. Each method's own would change its values. There is no dispersion term, spin–orbit coupling, temperature or zero-point expansion of the lattice.", "lab_check": "For modes of heavier atoms, r²SCAN passed a check against 45 measured lines in semiconductors, with none in an oxide. It found no mode for one. Its harmonic values of the rest were 2.0% off on average and 9% at worst, and its changes between defects in one host were 8% off, with the right sign in 269 of the 270 that were over 3%. HSE06 was about 2% off, and PBEsol and RPBE 3 to 4% too low. Over both H and heavier atoms, 45 isotope shifts were 4.6% off. Most of the measured lines were read in abstracts, reviews and tables, and no mode in a gap of the host's bands was among them.", "known_error": "In 95 defects in oxides, nitrides and other crystals with wide gaps, a cell of about twice this size changed local modes by 0.5% on average and 2.6% at most, but for one that relaxed otherwise. A 2×2×2 k-mesh changed those of about 120 defects by 0.2% on average and 3% at most. Harder PAW files at 950 eV changed 115 defects' modes by 0.5% on average and 7% at most. Moving every atom changed three defects' by at most 0.2%. A mode near a band's edge can count as local in one cell and not in another, and one can be missed if it's weakly localised, above all in a gap, or if it lies mostly on a displaced neighbour. Under 1,000 cm⁻¹ HSE06's values, which come from its forces, are now and then rough. ", "definitions": "A local mode here lies outside the perfect crystal's phonon bands (over 1% above their top, or in a gap and 2.5% clear of them), and has at least 30% of its kinetic energy on the light atoms and their neighbours. The defect's other atoms may have modes of their own, which are given apart, and only where they were calculated and lie over 2% above the bands. The point group is that of the atoms within about 3 Å of the defect, to 0.05 Å. Modes that it makes degenerate are given as one, at their mean, since the cell's shape and its k-points can split them, and can lower the point group too. Wavenumbers are harmonic unless they're called anharmonic, and are for each element's commonest isotope. Whether a mode shows in infrared absorption or Raman scattering isn't calculated. A light atom's force constants and own wavenumbers are with every other atom held, along its three principal axes, and aren't lines of a spectrum. Its quartiles are those of the wavenumbers among which its kinetic energy along that axis is shared once all atoms move. Inside the host's bands these are rough, since they rest mostly on the perfect crystal's force constants, and are no sharp lines. A small v is a vacancy.", "structure_in_r²SCAN": {"shape": "One B lies 0.92 Å from a 4-fold site of Al, with 3 N at 1.67 to 1.68 Å and 2 Al at 2.20 Å. One Si lies on a 4-fold site of Al, with 4 N at 1.69 to 1.79 Å. Those two atoms are 3.93 Å apart.", "point_group": "C1", "atoms_Å": {"B#1": "0.000 0.000 0.000", "Si#2": "-3.891 -0.478 -0.295", "N#3": "-0.783 1.214 -0.835", "N#4": "0.660 -1.288 -0.836", "N#5": "-0.678 -0.389 1.489", "N#6": "-2.627 -1.420 -0.893", "N#7": "-3.866 -0.422 1.485", "N#8": "-5.411 -1.276 -0.804", "N#9": "-3.914 1.231 -0.838", "Al#10": "2.175 -0.290 -0.195", "Al#11": "0.834 2.032 -0.194", "Al#12": "0.720 -3.074 -0.264", "Al#13": "-2.292 2.146 -0.262"}, "largest_force_left_eV/Å": 0.007}, "electrons_in_r²SCAN": {"net_spin_μB": 0, "least_gap_within_one_spin_at_the_k_point_eV": 2.3, "energies_of_other_net_spins_above_it_unrelaxed_eV": {"2 μB": 2.43}}, "top_of_the_host's_phonon_bands_in_r²SCAN": "898 cm⁻¹, from the force constants of a perfect cell of 160 sites. Those lack the long-range field of the longest longitudinal optical waves, which may lie higher, or in a gap. Without that field a gap among the optical bands can also close, and a mode in it then isn't listed.", "local_modes": [{"r²SCAN_wavenumber_cm⁻¹": 973, "degeneracy": 1, "lies": "8% above the host's phonon bands", "motion": "It mainly stretches N#6–Si#2.", "shares_of_its_kinetic_energy": {"N#6": 0.69, "Si#2": 0.21}, "moves_for_a_longest_of_1": {"B#1": "-0.01 0.05 0.02", "Si#2": "-0.28 0.23 0.15", "N#4": "-0.04 -0.04 -0.02", "N#6": "0.67 -0.64 -0.37", "N#8": "-0.04 -0.05 -0.03"}, "changes_of_bonds_with_those_moves": {"Si#2–N#6": 1.39, "Si#2–N#7": -0.12, "Si#2–N#9": -0.17}, "direction_of_Si#2's_move": "68° from the c axis", "isotopes_in_r²SCAN": [{"change": "³⁰Si in place of ²⁸Si at Si#2", "wavenumber_cm⁻¹": 966, "shift_cm⁻¹": -6.8}, {"change": "¹⁵N in place of ¹⁴N at N#6", "wavenumber_cm⁻¹": 951, "shift_cm⁻¹": -22.2}], "by_method_cm⁻¹": {"r²SCAN": 973, "HSE06": 980, "PBEsol": 955, "RPBE": 958}, "methods'_range_as_%_of_their_mean": 2.6}, {"r²SCAN_wavenumber_cm⁻¹": 605, "degeneracy": 1, "lies": "in the gap between the host's phonon bands, from 577 to 623 cm⁻¹", "motion": "It mainly stretches N#5–B#1.", "shares_of_its_kinetic_energy": {"B#1": 0.09, "Al#11": 0.07, "N#3": 0.06, "N#5": 0.06, "N#9": 0.05, "N#4": 0.04, "Al#10": 0.04}, "moves_for_a_longest_of_1": {"B#1": "0.08 0.35 -0.93", "Si#2": "-0.15 -0.06 -0.17", "N#3": "0.28 0.62 -0.27", "N#4": "0.59 0.14 -0.17", "N#5": "0.06 0.11 0.72", "N#6": "-0.07 -0.06 0.03", "N#7": "0.01 -0.33 0.07", "N#8": "0.05 0.24 -0.03", "N#9": "0.58 -0.01 0.32", "Al#10": "-0.35 -0.26 -0.07", "Al#11": "-0.37 -0.29 -0.30", "Al#12": "-0.04 -0.05 0.03", "Al#13": "0.06 -0.18 0.00"}, "changes_of_bonds_with_those_moves": {"Si#2–N#7": 0.23, "Si#2–N#8": -0.34, "Si#2–N#9": -0.11, "B#1–N#3": -0.23, "B#1–N#5": 1.52, "B#1–Al#10": -0.43, "B#1–Al#11": -0.81}, "isotopes_in_r²SCAN": [{"change": "¹⁰B in place of ¹¹B at B#1", "no_value": "It then mixes with other modes, or no longer counts as local."}], "by_method_cm⁻¹": {"r²SCAN": 605, "HSE06": 608, "PBEsol": 609, "RPBE": 605}, "methods'_range_as_%_of_their_mean": 0.6}, {"r²SCAN_wavenumber_cm⁻¹": 599, "degeneracy": 1, "lies": "in the gap between the host's phonon bands, from 577 to 623 cm⁻¹", "motion": "It's mostly a motion of other atoms, with under a tenth of its kinetic energy on Si#2 and B#1.", "shares_of_its_kinetic_energy": {"N#8": 0.16, "N#9": 0.14, "N#7": 0.1, "B#1": 0.03}, "moves_for_a_longest_of_1": {"B#1": "0.08 0.02 -0.48", "Si#2": "0.09 0.17 -0.02", "N#3": "0.07 0.16 -0.13", "N#4": "0.05 0.01 -0.21", "N#5": "0.27 0.09 -0.13", "N#6": "-0.09 -0.04 -0.05", "N#7": "0.45 0.63 -0.02", "N#8": "0.03 -0.57 0.82", "N#9": "-0.51 -0.27 -0.73", "Al#10": "-0.04 -0.02 0.06", "Al#11": "0.05 -0.05 0.04", "Al#12": "0.01 -0.06 0.08", "Al#13": "0.12 0.02 0.20"}, "changes_of_bonds_with_those_moves": {"Si#2–N#8": 0.14, "Si#2–N#9": -0.2, "B#1–N#4": -0.14, "B#1–N#5": 0.22, "B#1–Al#10": -0.16, "B#1–Al#11": -0.12}, "isotopes_in_r²SCAN": [{"change": "¹⁰B in place of ¹¹B at B#1", "wavenumber_cm⁻¹": 600, "shift_cm⁻¹": 0.8}], "by_method_cm⁻¹": {"r²SCAN": 599, "HSE06": 596, "PBEsol": 588, "RPBE": 593}, "methods'_range_as_%_of_their_mean": 1.9}, {"r²SCAN_wavenumber_cm⁻¹": 593, "degeneracy": 1, "lies": "in the gap between the host's phonon bands, from 577 to 623 cm⁻¹", "shares_of_its_kinetic_energy": {"B#1": 0.17, "Al#12": 0.1, "Al#13": 0.08, "N#4": 0.08, "N#3": 0.05}, "moves_for_a_longest_of_1": {"B#1": "-0.51 0.85 0.12", "Si#2": "-0.01 0.08 0.01", "N#3": "-0.37 0.21 -0.24", "N#4": "-0.10 0.51 0.30", "N#5": "-0.12 0.23 -0.07", "N#6": "0.02 0.04 0.04", "N#7": "-0.09 0.15 0.06", "N#8": "0.01 0.02 0.09", "N#9": "0.03 -0.04 -0.16", "Al#10": "0.15 0.13 0.00", "Al#11": "-0.08 -0.10 -0.07", "Al#12": "0.08 -0.46 0.05", "Al#13": "0.33 -0.30 -0.02"}, "changes_of_bonds_with_those_moves": {"B#1–N#3": -0.36, "B#1–N#4": 0.34, "B#1–N#5": -0.18, "B#1–Al#10": 0.76, "B#1–Al#11": -0.69}, "isotopes_in_r²SCAN": [{"change": "¹⁰B in place of ¹¹B at B#1", "wavenumber_cm⁻¹": 598, "shift_cm⁻¹": 5.1}]}], "light_atoms_in_r²SCAN": [{"atom": "Si#2", "neighbours_Å": {"N#6": 1.687, "N#7": 1.781, "N#8": 1.79, "N#9": 1.794}, "principal_axes": [{"axis": "-0.68 0.62 0.39", "force_constant_eV/Å²": 40.8, "own_wavenumber_cm⁻¹": 630, "quartiles_cm⁻¹": [330, 520, 830]}, {"axis": "0.14 -0.41 0.90", "force_constant_eV/Å²": 29.6, "own_wavenumber_cm⁻¹": 537, "quartiles_cm⁻¹": [300, 460, 690]}, {"axis": "0.72 0.67 0.19", "force_constant_eV/Å²": 28.4, "own_wavenumber_cm⁻¹": 525, "quartiles_cm⁻¹": [330, 470, 680]}]}, {"atom": "B#1", "neighbours_Å": {"N#3": 1.669, "N#4": 1.671, "N#5": 1.682, "Al#10": 2.203, "Al#11": 2.205}, "principal_axes": [{"axis": "-0.86 -0.50 -0.08", "force_constant_eV/Å²": 19.4, "own_wavenumber_cm⁻¹": 693, "quartiles_cm⁻¹": [650, 730, 770]}, {"axis": "-0.50 0.87 -0.04", "force_constant_eV/Å²": 15.2, "own_wavenumber_cm⁻¹": 612, "quartiles_cm⁻¹": [530, 590, 730]}, {"axis": "-0.09 0.00 1.00", "force_constant_eV/Å²": 13.7, "own_wavenumber_cm⁻¹": 581, "quartiles_cm⁻¹": [500, 570, 630]}]}], "bonds_by_method_Å": {"Si#2–N#6": {"r²SCAN": 1.687, "HSE06": 1.685, "PBEsol": 1.693, "RPBE": 1.694}, "mean from B#1 to N#3, N#4 and N#5": {"r²SCAN": 1.674, "HSE06": 1.662, "PBEsol": 1.646, "RPBE": 1.655}}, "host_crystal": {"primitive_cell_Å": ["3.1071 0.0000 0.0000", "-1.5536 2.6908 0.0000", "0.0000 0.0000 4.9789"], "supercell_matrices": {"72 sites": [[-3, -1, -1], [3, 1, -1], [0, -3, 1]]}}, "run_times": ["r²SCAN relaxation, force constants and local modes, in VASP, in the small cell (72 atoms): 4,950 s on 16 vCPUs (Intel Xeon).", "HSE06 relaxation and displacements, in VASP, in the small cell (72 atoms): 1,360 s on 16 vCPUs (AMD EPYC).", "PBEsol relaxation and displacements, in VASP, in the small cell (72 atoms): 238 s on 16 vCPUs (AMD EPYC).", "RPBE relaxation and displacements, in VASP, in the small cell (72 atoms): 283 s on 16 vCPUs (AMD EPYC).", "r²SCAN single point at another spin, in VASP, in the small cell (72 atoms): 92 s on 16 vCPUs (AMD EPYC)."]}